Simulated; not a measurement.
{"formula": "Na3Eu3GaSb4", "space_group": "P6_3mc", "property": "orbital make-up of the electronic states", "method": {"name": "r²SCAN+rVV10, with Löwdin's projections of the states", "program": "our DFT code", "known_error": "In our tests on 61 crystals, our DFT code and VASP agreed within 0.05 eV on a centre and 1 point on a share nine times in ten, but another choice of orbitals often changes a share by 10 to 60% of itself, and typically moves a centre by 0.1 eV, or by 0.3 for an early metal's d and 0.7 for a metal's p."}, "notes": ["Our DFT code projects the states on free atoms' orbitals, made orthogonal by Löwdin's method, and our own script averages over energy, so counts and shares are approximate.", "A shell's centre is the mean energy of the middle 80% of its filled states, over all its element's atoms, and its marks are the means around their 10% and 90% points. Its count includes its share of the bonds, so a formally empty shell has one too.", "Energies are from the Fermi level, and states are counted down to −12 eV, or −17 for Eu 5d, Ga 4s, Ga 4p, Sb 5s and Sb 5p. A shell may have gaps between its marks, so its centre is a mean and needn't be a level. Weight in a distant band can pull a mark far out, and the centre too.", "Densities of states are of both spins, and are converged to about 5%, except beside narrow peaks and in dips. Those at the Fermi level are averaged over about 0.1 eV, so beside a steep edge they take in its tail.", "The rest of the states lies in shells that aren't named, such as most elements' outer s, or in no orbital, as between the atoms. Most metals' empty p shells aren't projected on, so their neighbours' counts and shares take in part of that weight.", "The d shell of Eu is wide enough to take in part of the neighbours' states, so its weight in the filled states and at the Fermi level can be too high.", "These states are calculated without spin–orbit coupling, which would split Eu 4f and Sb 5p.", "The remaining notes are on the crystal's structure and ground state.", "r²SCAN can make the volume of a compound of divalent Eu 5% too small."], "caution": "The crystal's structure or ground state is in some doubt; see the notes after the results.", "values": {"filled_shells": {"Eu 5d": {"electrons_per_atom": 1.5, "centre_eV": null, "lower_mark_eV": null, "upper_mark_eV": -1.1}, "Eu 4f": {"electrons_per_atom": 6.9, "centre_eV": -0.32, "lower_mark_eV": -0.4, "upper_mark_eV": -0.2}, "Ga 4s": {"electrons_per_atom": 1.0, "centre_eV": -7.63, "lower_mark_eV": -10.6, "upper_mark_eV": -5.7}, "Ga 4p": {"electrons_per_atom": 2.0, "centre_eV": null, "lower_mark_eV": null, "upper_mark_eV": -2.3}, "Sb 5s": {"electrons_per_atom": 1.5, "centre_eV": -9.3, "lower_mark_eV": -10.4, "upper_mark_eV": -6.7}, "Sb 5p": {"electrons_per_atom": 4.0, "centre_eV": -2.33, "lower_mark_eV": -4.0, "upper_mark_eV": -1.3}}, "states_at_the_fermi_level_per_eV_per_atom": 0.1, "mean_states_per_eV_per_atom_in_ranges_from_the_fermi_level": {"−1.5 to 0 eV": 1.46, "−0.3 to 0 eV": 2.52, "0 to 0.3 eV": 0.098, "0 to 1.5 eV": 0.35}, "shares_at_the_fermi_level_percent": {"Eu 4f": 68, "Sb 5p": 15, "Eu 5d": 11, "Ga 4s": 1, "Sb 5s": 1, "the rest": 4}, "states_at_the_fermi_level_per_eV_per_atom_of_its_element": {"Eu 5d": 0.042, "Eu 4f": 0.26, "Ga 4s": 0.014, "Ga 4p": 0.004, "Sb 5s": 0.002, "Sb 5p": 0.042}}, "structure": {"cell": {"a": 10.084, "c": 7.681}, "sites": [["Na", "6c", 0.1402, 0.8598, 0], ["Eu", "6c", 0.484, 0.516, 0.3184], ["Ga", "2b", "1/3", "2/3", 0.6887], ["Sb", "2b", "1/3", "2/3", 0.0516], ["Sb", "6c", 0.1869, 0.8131, 0.5887]], "relaxed_in": "r²SCAN+rVV10", "starting_structure": "a guess, made by putting other elements into another crystal's structure, and relaxing or resizing it with learned potentials"}, "ground_state": {"method": "r²SCAN+rVV10", "program": "our DFT code", "energy_above_hull_meV_per_atom": 0, "magnetic_order": "ferromagnetic"}, "notes_on_the_results": {"notes": ["Part of Eu 5d lies far down, among the s bands, which pull its lower mark down to −9.3 eV, and can pull its centre too, which comes out at −3.22 eV, so neither is given as a value.", "Part of Ga 4p lies far down, among the s bands, which pull its lower mark down to −9.3 eV, and can pull its centre too, which comes out at −4.74 eV, so neither is given as a value.", "Within 1.5 eV of the Fermi level the density of states, per eV and atom and averaged over about 0.1 eV, is highest (8.22) at −0.30 eV. It stays above half of that from −0.42 to −0.23 eV. Within 1.5 eV of the Fermi level it is lowest (0.020) at −0.65 eV.", "The remaining notes are on the crystal's structure and ground state.", "r²SCAN puts europium's filled 4f states too high, which often closes a gap, and then makes its magnetic order unreliable. In that functional the crystal's electrons nearly fill whole bands, so the real one may well be a semiconductor.", "Spin–orbit coupling takes the ground state's density of states at the Fermi level from 0.10 to 0.47 per eV per atom.", "r²SCAN+rVV10 can choose the wrong magnetic order in a metal."]}, "run_times": {"this_property": ["Our DFT code, r²SCAN+rVV10 single point with density of states (22 atoms, 80 k-points, 576-point k-mesh for the density of states, spin-polarised): 5.9 min on 16 vCPUs (Intel Xeon)."]}}